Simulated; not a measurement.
{"formula": "Ca2SnTe4", "space_group": "Pnma", "property": "orbital make-up of the electronic states", "method": {"name": "r²SCAN+rVV10, with Löwdin's projections of the states", "program": "our DFT code", "known_error": "In our tests on 61 crystals, our DFT code and VASP agreed within 0.05 eV on a centre and 1 point on a share nine times in ten, but another choice of orbitals often changes a share by 10 to 60% of itself, and typically moves a centre by 0.1 eV, or by 0.3 for an early metal's d and 0.7 for a metal's p."}, "notes": ["Our DFT code projects the states on free atoms' orbitals, made orthogonal by Löwdin's method, and our own script averages over energy, so counts and shares are approximate.", "A shell's centre is the mean energy of the middle 80% of its filled states, over all its element's atoms, and its marks are the means around their 10% and 90% points. Its count includes its share of the bonds, so a formally empty shell has one too.", "Energies are from the valence-band top, and states are counted down to −17 eV. A shell may have gaps between its marks, so its centre is a mean and needn't be a level. Weight in a distant band can pull a mark far out, and the centre too.", "The shares of the highest filled and the lowest empty state are means over any states that are degenerate with them. Those within 0.3 eV can differ, since a flatter band nearby can outweigh that state.", "The rest of the states lies in shells that aren't named, such as most elements' outer s, or in no orbital, as between the atoms. Most metals' empty p shells aren't projected on, so their neighbours' counts and shares take in part of that weight.", "The empty d shell of Ca is projected on for the shares, and not for the counts.", "The d shell of Ca is wide enough to take in part of the neighbours' states, so its weight in the filled states can be too high.", "These states are calculated without spin–orbit coupling, which would split Sn 5p and Te 5p.", "The remaining notes are on the crystal's structure and ground state.", "Without spin–orbit coupling, a narrow gap in r²SCAN+rVV10 of a compound of Sb, Te, Hg or Tl can be too wide as well as too narrow.", "With spin–orbit coupling a gap in r²SCAN+rVV10 is usually too narrow, so it needn't be nearer the real one than the gap without."], "caution": "The crystal's structure or ground state is in some doubt; see the notes after the results.", "structure": {"cell": {"a": 15.521, "b": 9.131, "c": 7.354}, "sites": [["Ca", "4a", 0, 0, 0], ["Ca", "4c", 0.2314, 0.25, 0.4876], ["Sn", "4c", 0.4104, 0.25, 0.902], ["Te", "4c", 0.0734, 0.25, 0.75], ["Te", "4c", 0.4079, 0.25, 0.2726], ["Te", "8d", 0.1721, 0.5157, 0.2381]], "relaxed_in": "r²SCAN+rVV10", "starting_structure": "a guess, made by putting other elements into another crystal's structure, and relaxing or resizing it with learned potentials"}, "values": {"filled_shells": {"Sn 5s": {"electrons_per_atom": 1.4, "centre_eV": -7.72, "lower_mark_eV": -11.2, "upper_mark_eV": -6.1}, "Sn 5p": {"electrons_per_atom": 2.2, "centre_eV": null, "lower_mark_eV": null, "upper_mark_eV": -1.9}, "Te 5s": {"electrons_per_atom": 1.8, "centre_eV": -10.3, "lower_mark_eV": -11.2, "upper_mark_eV": -7.8}, "Te 5p": {"electrons_per_atom": 4.9, "centre_eV": -1.55, "lower_mark_eV": -3.4, "upper_mark_eV": -0.5}}, "shares_within_0.3_eV_of_the_valence_band_top_percent": {"Te 5p": 94, "Ca 3d": 3, "the rest": 2}, "shares_within_0.3_eV_of_the_conduction_band_bottom_percent": {"Te 5p": 48, "Sn 5s": 27, "Ca 3d": 17, "Te 5s": 2, "Sn 5p": 1, "the rest": 5}, "shares_of_the_highest_filled_state_percent": {"Te 5p": 98, "the rest": 2}, "shares_of_the_lowest_empty_state_percent": {"Te 5p": 49, "Sn 5s": 29, "Ca 3d": 14, "Te 5s": 2, "the rest": 5}}, "ground_state": {"method": "r²SCAN+rVV10", "program": "our DFT code", "energy_above_hull_meV_per_atom": 62, "magnetic_order": "none"}, "notes_on_the_results": {"notes": ["Part of Sn 5p lies far down, among the s bands, which pull its lower mark down to −10.2 eV, and can pull its centre too, which comes out at −4.14 eV, so neither is given as a value.", "The remaining notes are on the crystal's structure and ground state.", "The ground state's band edges weren't searched for again with spin–orbit coupling, so its gap with that may be too wide."]}, "run_times": {"this_property": ["Our DFT code, r²SCAN+rVV10 single point with density of states, 2 runs (28 atoms, 36 k-points, 192-point k-mesh for the density of states): 3.4 to 3.9 min each on 16 vCPUs (Intel Xeon).", "Of these, the runs added for the analysis of the shells (methods run: r²SCAN+rVV10) used 55 vCPU-minutes.", "Of these, the runs added for the analysis of the band edges (methods run: r²SCAN+rVV10) used 62 vCPU-minutes.", "A calculation may also rest on runs that weren't added for it."]}}